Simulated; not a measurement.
{"property": "segregation of a dopant, solute or vacancy to a planar fault", "host": "GaP", "host_structure": "zinc-blende", "fault": "coherent twin boundary on (1 1 1)", "guest": "Zr on a site of Ga, at a charge of +1", "series": ["Guests on sites of Ga at the coherent twin boundary on (1 1 1) in zinc-blende GaP"], "definition": "A segregation energy is that of the cell with the guest at a site, less that with it at the reference, 8.3 Å from the fault's middle. A negative one means that the fault binds the guest. The twin is a rotated one, which keeps the crystal's polarity. The cell has a uniform background of opposite charge, and no free carriers. The record is for this charge alone, which needn't be the stable one. The fault is polar: in r²SCAN an electron's potential energy steps by −0.003 eV across it, as the height rises towards the cation face. So a positive guest lies 0.003 eV higher anywhere above the fault, until free carriers screen the step. Its energies are shifted to count from the crystal on the other side, with the repeated cell's own field taken out. Every method takes r²SCAN's step, so they agree more than they otherwise would. ", "method": "r²SCAN in VASP 6.6.1, with plane waves and PAW, in a fixed periodic cell of 288 sites, in which the faults lie 19 Å apart and the guest 13.4 Å from its images. The learned potential PET-MAD, which knows no charge, relaxed 24 starts, with the guest or its neighbours pushed off each site. r²SCAN relaxed every atom, from each ideal site, shaken and without symmetry. It took the PAW files P, Ga and Zr_sv, and our own optimiser moved the atoms. Any Bader charges are critic2's, on VASP's grid, and any moments are within the PAW spheres. The plane waves had a cutoff of 350 eV, with Gaussian smearing of 0.01 eV, and energies are taken to zero width. The k-mesh was 2×2×1, shifted off Γ. Each final structure was run with and without spin, unless it had closed shells and a gap of over 0.4 eV, and the lower state kept. HSE06 and PBEsol repeated the main sites as single points on r²SCAN's structures, at 350 and 350 eV. The structures were scaled by 1.001 for PBEsol, which brings the pure host to that functional's own volume. HSE06 began from r²SCAN's spin, at the one k-point (¼, ¼, ¼) and with a coarser grid for the orbitals, and its energies add r²SCAN's change from those to its own mesh and grid. There is no spin–orbit coupling, and no vibration or temperature. Neighbours are listed out to 2.89 Å, or to 1.22 times the nearest one's distance if that is more. The clean fault's and the perfect crystal's values are from smaller cells, with their own meshes and cutoffs. VASP's warning BRMIX is harmless where it comes from starting a charged cell with neutral atoms' densities.", "known_errors": "No segregation energy has been checked against a measurement. Wider or longer cells moved ten guests' energies by 0.003 eV (3%) on average, and at most by 0.019. A search with about three times the starts, and harder shakes, changed one of 32 cases drawn at random by over 0.01 eV: an interstitial H, by 0.08. None of those guests had a lone pair. Any checks and tests that are quoted were made in another program, our DFT code, on like cells. On 33 cases in semiconductors, the two programs' segregation energies differed on average by 0.005 eV (2%) in r²SCAN and 0.004 (2%) in HSE06, and at most by 0.04 of 1.5 eV.", "segregation_energy_on_the_site_nearest_the_fault's_middle_eV": {"r2SCAN": -0.068, "HSE06": -0.063, "PBEsol": -0.071}, "agreement": "The methods agree on the sign. They span 0.008, or 12% of their mean size.", "lowest_site_near_the_fault": {"height_ang": 1.98, "segregation_energy_eV": {"r2SCAN": -0.081, "HSE06": -0.073, "PBEsol": -0.077}}, "sites": [{"height_ang": -1.19, "segregation_energy_eV": {"r2SCAN": -0.068, "HSE06": -0.063, "PBEsol": -0.071}, "r2SCAN": {"without_the_guest": {"stacking": "hexagonal", "neighbours_ang": "3 P at 2.369, 1 P at 2.378"}, "neighbours_ang": "1 P at 2.501, 3 P at 2.512", "move_off_the_site_ang": 0.02, "bader_charge_e": 1.8, "gap_on_a_mesh_that_misses_the_band_edges_eV": 1.18}}, {"height_ang": 1.98, "segregation_energy_eV": {"r2SCAN": -0.081, "HSE06": -0.073, "PBEsol": -0.077}, "r2SCAN": {"without_the_guest": {"stacking": "cubic", "neighbours_ang": "4 P at 2.368"}, "neighbours_ang": "3 P at 2.510, 1 P at 2.526", "move_off_the_site_ang": 0.08, "bader_charge_e": 1.8, "gap_on_a_mesh_that_misses_the_band_edges_eV": 1.1}}, {"height_ang": -4.35, "segregation_energy_eV": {"r2SCAN": -0.007}, "r2SCAN": {"without_the_guest": {"stacking": "cubic", "neighbours_ang": "4 P at 2.367"}, "neighbours_ang": "4 P at 2.509", "move_off_the_site_ang": 0.01, "bader_charge_e": 1.8, "gap_on_a_mesh_that_misses_the_band_edges_eV": 1.12}}, {"height_ang": 5.13, "segregation_energy_eV": {"r2SCAN": 0.006}, "r2SCAN": {"without_the_guest": {"stacking": "cubic", "neighbours_ang": "4 P at 2.367"}, "neighbours_ang": "4 P at 2.510", "move_off_the_site_ang": 0.0, "bader_charge_e": 1.8, "gap_on_a_mesh_that_misses_the_band_edges_eV": 1.11}}, {"height_ang": -7.5, "segregation_energy_eV": {"r2SCAN": 0.0}, "r2SCAN": {"without_the_guest": {"stacking": "cubic", "neighbours_ang": "4 P at 2.367"}, "neighbours_ang": "4 P at 2.510", "move_off_the_site_ang": 0.01, "bader_charge_e": 1.8, "gap_on_a_mesh_that_misses_the_band_edges_eV": 1.13}}, {"height_ang": 8.29, "role": "the reference", "stands_at_eV": 0.002, "r2SCAN": {"without_the_guest": {"stacking": "cubic", "neighbours_ang": "4 P at 2.367"}, "neighbours_ang": "4 P at 2.510", "move_off_the_site_ang": 0.01, "bader_charge_e": 1.8, "gap_on_a_mesh_that_misses_the_band_edges_eV": 1.13}}], "clean_fault_r2SCAN": {"energy_mJ_per_m2": 20.4, "expansion_along_the_normal_ang": 0.013, "volume_for_each_site_ang3": 20.43}, "perfect_crystal_r2SCAN": {"space_group": "F-43m (216)", "unstrained_cell_to_which_the_indices_refer": {"a_ang": 5.466, "b_ang": 5.466, "c_ang": 5.466, "alpha": 90.0, "beta": 90.0, "gamma": 90.0}, "bulk_modulus_at_fixed_shape_and_sites_GPa": 91, "unstrained_gap_on_its_own_denser_mesh_eV": 1.9}, "structures_r2SCAN": {"about": "The atoms are those nearest the guest, in Å from it, with z along the fault's normal.", "cell_ang": [[11.596, -6.695, 0.0], [0.0, 13.39, 0.0], [0.0, 0.0, 37.899]], "at_a_height_of_-1.19_ang": ["Zr 0.000 0.000 0.000", "P -0.001 -0.001 2.501", "P 2.045 1.180 -0.857", "P -2.045 1.180 -0.857", "P -0.001 -2.362 -0.857", "Ga 1.950 3.406 0.003", "Ga 3.925 -0.015 0.003", "Ga -1.950 3.406 0.002", "Ga -1.976 -3.393 0.002", "Ga 1.975 -3.393 0.003", "Ga -3.926 -0.016 0.002", "Ga 1.981 1.144 3.203", "Ga -0.001 -2.290 3.203", "Ga -1.983 1.144 3.203", "Ga 1.949 1.125 -3.246", "Ga -1.950 1.125 -3.246", "Ga 0.000 -2.252 -3.246"], "at_the_reference": ["Zr 0.000 0.000 0.000", "P 0.000 0.000 2.509", "P 2.047 1.182 -0.845", "P 0.000 -2.364 -0.845", "P -2.047 1.182 -0.845", "Ga -3.924 -0.018 0.012", "Ga 1.947 3.408 0.013", "Ga 3.925 -0.018 0.012", "Ga -1.977 -3.390 0.013", "Ga -1.947 3.408 0.013", "Ga 1.978 -3.391 0.012", "Ga -1.979 -1.143 3.204", "Ga 1.980 -1.143 3.204", "Ga 0.000 2.286 3.204", "Ga 1.949 1.126 -3.233", "Ga 0.000 -2.250 -3.234", "Ga -1.949 1.126 -3.233"]}, "run_times": ["r²SCAN relaxation of the perfect crystal, in VASP (2 atoms): 101 s on 16 vCPUs (AMD EPYC).", "r²SCAN relaxation of a fault, with single points of it and of the perfect crystal, in VASP, 2 runs (24 to 44 atoms): 534 to 1,458 s each on 32 vCPUs (AMD EPYC).", "a search of a guest's sites and forms on the learned potential PET-MAD (288 atoms): 111 s on 16 vCPUs (Intel Xeon).", "r²SCAN runs of the wide cell without a guest, in VASP, 2 runs (288 atoms): 1,128 to 5,786 s each on 32 vCPUs (AMD EPYC).", "r²SCAN relaxation and single point of a guest at one site, in VASP, 6 runs (288 atoms): 3,249 to 4,262 s each on 32 vCPUs (AMD EPYC, Intel Xeon).", "HSE06 single points on r²SCAN's structures, in VASP, 3 runs (288 atoms): 5,857 to 6,371 s each on 32 vCPUs (AMD EPYC, Intel Xeon).", "PBEsol search for the perfect crystal's volume, in VASP (2 atoms): 11 s on 16 vCPUs (AMD EPYC).", "PBEsol single points on r²SCAN's structures, in VASP, 3 runs (288 atoms): 514 to 1,046 s each on 32 vCPUs (AMD EPYC, Intel Xeon)."]}